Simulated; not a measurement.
{"series": "Wet etching by H₃O⁺ (hydrolysis), with 3 further water molecules: InCl₂(H₂O) bound to an element of group V", "what_changes": "the group that leaves", "about": "These values are gathered from the members' own records, and the series may have further members that aren't given here. A pair of members is compared in the methods that have both. The methods disagree on it if two put it in opposite orders, each by more than any stated margin, and it's otherwise too close to tell if one is within that margin. Signs are counted likewise. A percentage is null where the mean size is within the margin. Agreement between methods doesn't show that they're right.", "quantities": [{"quantity": "the free-energy barrier at 25 °C, in kJ/mol, as the largest rise from the separate reactants, their complex or an intermediate", "methods_and_checks": ["Each cluster is a free molecule, whose name gives the bond that breaks after a dash, or as atoms 1 and 2 of its SMILES, and one step's rate isn't a film's etch rate. The functionals' values are def2-TZVPD single points by PySCF 2.15.1, in SMD water unless another continuum is named, on B3LYP-D4's structures, which a learned potential proposed, and with B3LYP-D4's vibrations. Any CCSD(T) is Psi4 1.11's DLPNO, with MP2's correction to the basis limit and ωB97M-V's solvation. The separate reactants are the cluster alone, and the etchant with its waters, each at 1 mol/L but for water, which is pure. Every method's barrier is along the path whose top is the lowest found by ωB97M-V, though it may start from a minimum beside that path, and every method's highest free energy is on that same path, which needn't be the lowest by the other methods. These calculations missed their check against measurements. ωB97M-V's barriers are 13 kJ/mol (17%) off on average for molecules in water, and order 49 of 53 clearly different pairs rightly, but its differences are about as far off as the measured ones are large. Against films' etch rates it's 27 kJ/mol (30%) off for Si, Ge and their compounds, and 44 (54%) too low for metals' oxides. It orders only 24 of 35 clear pairs of films rightly, and wrongly makes nitride faster than silica in dilute HF, and Ge slower than Si in H₂O₂.", "A metal starts with at most four neighbours here, fewer than it has in many solids, and so may react far more easily than its film. Its levels include its uptake of water, which is taken to be fast, so they aren't like for like with a nonmetal's. It can take up only the case's own few waters, which it shares with any second metal, so it may still have too few.", "Water's own path also runs in such a bath, so a barrier above water's doesn't mean that this etchant slows the step."], "members": [{"member": "InCl₂(H₂O)–NH₂", "note": "Hydrolysis. The cluster's form has NH₃(In) and OH(In) in place of the named form's NH₂(In) and OH₂(In), since none was found that is clearly lower by ωB97M-V.", "ωB97M-V": 62.2, "PBE0-D3(BJ)": 59.1, "r²SCAN-D4": 60.0, "LC-ωPBE-D3(BJ)": 63.5, "ωB97M-V in C-PCM": 71.2}, {"member": "InCl₂(H₂O)–PH₂", "note": "Hydrolysis.", "ωB97M-V": 67.0, "PBE0-D3(BJ)": 57.7, "r²SCAN-D4": 51.9, "LC-ωPBE-D3(BJ)": 53.9, "ωB97M-V in C-PCM": 59.7}, {"member": "InCl₂(H₂O)–AsH₂", "note": "Hydrolysis. Its record lists a doubt.", "ωB97M-V": 72.0, "PBE0-D3(BJ)": 64.8, "r²SCAN-D4": 60.9, "LC-ωPBE-D3(BJ)": 56.6, "ωB97M-V in C-PCM": 78.1}, {"member": "InCl₂(H₂O)–SbH₂", "note": "Hydrolysis.", "ωB97M-V": 102.9, "PBE0-D3(BJ)": 100.3, "r²SCAN-D4": 96.9, "LC-ωPBE-D3(BJ)": 87.3, "ωB97M-V in C-PCM": 114.6}], "agreement": {"margin": 4.0, "all methods": {"on_each_member's_sign": {"agree": 4, "disagree": 0}, "on_each_pair's_order": {"agree": 3, "disagree": 2, "too_close_to_tell": 1}}, "PBE0-D3(BJ) against ωB97M-V": {"on_each_member's_sign": {"agree": 4, "disagree": 0}, "on_each_pair's_order": {"agree": 5, "disagree": 0, "too_close_to_tell": 1}, "mean_difference": -5.55, "mean_absolute_difference_as_percent_of_the_mean_size": 7.3, "mean_absolute_difference_in_changes_between_members_as_percent_of_their_mean_size": 19.0}, "r²SCAN-D4 against ωB97M-V": {"on_each_member's_sign": {"agree": 4, "disagree": 0}, "on_each_pair's_order": {"agree": 4, "disagree": 1, "too_close_to_tell": 1}, "mean_difference": -8.6, "mean_absolute_difference_as_percent_of_the_mean_size": 11.3, "mean_absolute_difference_in_changes_between_members_as_percent_of_their_mean_size": 34.5}, "LC-ωPBE-D3(BJ) against ωB97M-V": {"on_each_member's_sign": {"agree": 4, "disagree": 0}, "on_each_pair's_order": {"agree": 3, "disagree": 2, "too_close_to_tell": 1}, "mean_difference": -10.7, "mean_absolute_difference_as_percent_of_the_mean_size": 14.9, "mean_absolute_difference_in_changes_between_members_as_percent_of_their_mean_size": 41.7}, "ωB97M-V in C-PCM against ωB97M-V": {"on_each_member's_sign": {"agree": 4, "disagree": 0}, "on_each_pair's_order": {"agree": 5, "disagree": 1}, "mean_difference": 4.87, "mean_absolute_difference_as_percent_of_the_mean_size": 11.2, "mean_absolute_difference_in_changes_between_members_as_percent_of_their_mean_size": 47.1}}}, {"quantity": "the path's highest free energy above the separate reactants at 25 °C, in kJ/mol", "methods_and_checks": ["Each cluster is a free molecule, whose name gives the bond that breaks after a dash, or as atoms 1 and 2 of its SMILES, and one step's rate isn't a film's etch rate. The functionals' values are def2-TZVPD single points by PySCF 2.15.1, in SMD water unless another continuum is named, on B3LYP-D4's structures, which a learned potential proposed, and with B3LYP-D4's vibrations. Any CCSD(T) is Psi4 1.11's DLPNO, with MP2's correction to the basis limit and ωB97M-V's solvation. The separate reactants are the cluster alone, and the etchant with its waters, each at 1 mol/L but for water, which is pure. Every method's barrier is along the path whose top is the lowest found by ωB97M-V, though it may start from a minimum beside that path, and every method's highest free energy is on that same path, which needn't be the lowest by the other methods. These calculations missed their check against measurements. ωB97M-V's barriers are 13 kJ/mol (17%) off on average for molecules in water, and order 49 of 53 clearly different pairs rightly, but its differences are about as far off as the measured ones are large. Against films' etch rates it's 27 kJ/mol (30%) off for Si, Ge and their compounds, and 44 (54%) too low for metals' oxides. It orders only 24 of 35 clear pairs of films rightly, and wrongly makes nitride faster than silica in dilute HF, and Ge slower than Si in H₂O₂.", "A metal starts with at most four neighbours here, fewer than it has in many solids, and so may react far more easily than its film. Its levels include its uptake of water, which is taken to be fast, so they aren't like for like with a nonmetal's. It can take up only the case's own few waters, which it shares with any second metal, so it may still have too few.", "Water's own path also runs in such a bath, so a barrier above water's doesn't mean that this etchant slows the step."], "members": [{"member": "InCl₂(H₂O)–NH₂", "ωB97M-V": 22.1, "PBE0-D3(BJ)": 33.2, "r²SCAN-D4": 22.8, "LC-ωPBE-D3(BJ)": 33.4, "ωB97M-V in C-PCM": 20.2}, {"member": "InCl₂(H₂O)–PH₂", "ωB97M-V": 67.0, "PBE0-D3(BJ)": 57.7, "r²SCAN-D4": 51.9, "LC-ωPBE-D3(BJ)": 53.9, "ωB97M-V in C-PCM": 59.7}, {"member": "InCl₂(H₂O)–AsH₂", "ωB97M-V": 72.0, "PBE0-D3(BJ)": 64.8, "r²SCAN-D4": 60.9, "LC-ωPBE-D3(BJ)": 56.6, "ωB97M-V in C-PCM": 78.1}, {"member": "InCl₂(H₂O)–SbH₂", "ωB97M-V": 102.9, "PBE0-D3(BJ)": 100.3, "r²SCAN-D4": 96.9, "LC-ωPBE-D3(BJ)": 87.3, "ωB97M-V in C-PCM": 114.6}], "agreement": {"margin": 4.0, "all methods": {"on_each_member's_sign": {"agree": 4, "disagree": 0}, "on_each_pair's_order": {"agree": 5, "disagree": 0, "too_close_to_tell": 1}}, "PBE0-D3(BJ) against ωB97M-V": {"on_each_member's_sign": {"agree": 4, "disagree": 0}, "on_each_pair's_order": {"agree": 6, "disagree": 0}, "mean_difference": -2.0, "mean_absolute_difference_as_percent_of_the_mean_size": 11.4, "mean_absolute_difference_in_changes_between_members_as_percent_of_their_mean_size": 26.6}, "r²SCAN-D4 against ωB97M-V": {"on_each_member's_sign": {"agree": 4, "disagree": 0}, "on_each_pair's_order": {"agree": 6, "disagree": 0}, "mean_difference": -7.88, "mean_absolute_difference_as_percent_of_the_mean_size": 12.5, "mean_absolute_difference_in_changes_between_members_as_percent_of_their_mean_size": 21.2}, "LC-ωPBE-D3(BJ) against ωB97M-V": {"on_each_member's_sign": {"agree": 4, "disagree": 0}, "on_each_pair's_order": {"agree": 5, "disagree": 0, "too_close_to_tell": 1}, "mean_difference": -8.2, "mean_absolute_difference_as_percent_of_the_mean_size": 21.0, "mean_absolute_difference_in_changes_between_members_as_percent_of_their_mean_size": 33.5}, "ωB97M-V in C-PCM against ωB97M-V": {"on_each_member's_sign": {"agree": 4, "disagree": 0}, "on_each_pair's_order": {"agree": 6, "disagree": 0}, "mean_difference": 2.15, "mean_absolute_difference_as_percent_of_the_mean_size": 10.2, "mean_absolute_difference_in_changes_between_members_as_percent_of_their_mean_size": 26.3}}}]}